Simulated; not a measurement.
{"formula": "Gd(BF4)3", "space_group": "P6_3/m", "property": "magnetic ordering temperature, exchange couplings and magnons", "method": {"name": "r²SCAN fit to collinear orders' energies, with a classical Monte Carlo", "program": "The DFT code and UppASD 6.0.2", "known_error": "Our tests had too few crystals with such spins to give its error."}, "notes": ["These values belong to the calculated collinear order, which may well not be the real one, and another order would have others.", "The couplings are from the energies of collinear orders, with the relaxed crystal held. 10 runs were made, in cells of up to 64 atoms. The k-meshes have 12 to 36 points.", "The remaining notes are on the crystal's structure and ground state.", "The gap of a halide in r²SCAN is typically 25 to 35% too narrow, by our tests.", "r²SCAN can choose the wrong magnetic order, or give one to a crystal that really has none."], "caution": "The crystal's structure or ground state is in some doubt; see the notes after the results.", "structure": {"cell": {"a": 8.941, "c": 5.665}, "sites": [["Gd", "2c", "1/3", "2/3", 0.25], ["B", "6h", 0.3835, 0.0921, 0.25], ["F", "6h", 0.0307, 0.4722, 0.25], ["F", "6h", 0.2126, 0.0182, 0.25], ["F", "12i", 0.2006, 0.7403, 0.5485]], "relaxed_in": "r²SCAN", "starting_structure": "a guess, made by putting other elements into another crystal's structure, and relaxing or resizing it with learned potentials"}, "values": {"curie_temperature_K": null}, "ground_state": {"method": "r²SCAN", "program": "dft", "energy_above_hull_meV_per_atom": 0, "magnetic_order": "ferromagnetic", "kind_of_order_is_decided_in_this_method": false}, "notes_on_the_results": {"notes": ["They are fitted to E = −Σ J e·e over pairs of unit vectors, so a positive J favours parallel spins. There are 3 couplings, out to 8.9 Å, which take in those of longer bonds. Of the couplings, 1 is too small to tell from none, and taken as none. The fit misses the energies by 0.00 meV per spin, where those energies span 0.02 meV per spin. The spins are Gd 7.0 μB, by the orders' net moments.", "No coupling reaches 0.01 meV, so its spins are as good as free, and there are no values.", "The remaining notes are on the crystal's structure and ground state.", "The magnetic order is undecided, since the lowest states are too close to rank with confidence."]}, "run_times": {"this_property": ["r²SCAN single point, 8 runs (64 atoms, spin-polarised): from 15 s (12 k-points) to 41 s (16 k-points) on 16 vCPUs (Intel Xeon), summing to 3.1 min.", "r²SCAN single point, 2 runs (32 atoms, 36 k-points, spin-polarised): 50 to 58 s each on 4 vCPUs (Intel Xeon).", "Together these used 57 vCPU-minutes."]}}